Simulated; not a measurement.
{"series": "Pairs of Al on a site of Si with a defect between the sites in silicon, at the charge +1", "what_changes": "the partner", "about": "These values are gathered from the members' own records, and the series may have further members that aren't given here. A pair of members is compared in the methods that have both. The methods disagree on it if two put it in opposite orders, each by more than any stated margin, and it's otherwise too close to tell if one is within that margin. Signs are counted likewise. A percentage is null where the mean size is within the margin. Agreement between methods doesn't show that they're right.", "quantities": [{"quantity": "the relaxation volume with the Fermi level tied to the conduction band's edge, in Å³", "methods_and_checks": ["Plane-wave PAW DFT, from supercells' stresses, with each method on its own lattice. Against measurements, and as a share of their mean size, HSE06 missed the volumes of 12 dopants in Si, Ge, GaAs and diamond by 20% on average, the pressure shifts of 16 levels in Si, Ge, GaAs and InP by 19%, and the traceless dipoles of 6 defects in Si and diamond by 26%, with every clear sign right. Most of those levels' shifts are largely the band's own. No other host was checked, and so no oxide or nitride."], "members": [{"member": "an interstitial Cr", "HSE06": 9.7, "DD-r²SCAN": 9.2, "r²SCAN": 8.4}, {"member": "an interstitial Fe", "HSE06": 8.6, "DD-r²SCAN": 7.4, "r²SCAN": 6.2}, {"member": "an interstitial O", "HSE06": 5.8, "DD-r²SCAN": 6.0, "r²SCAN": 6.0}], "agreement": {"margin": 0.7, "all methods": {"on_each_member's_sign": {"agree": 3, "disagree": 0}, "on_each_pair's_order": {"agree": 2, "disagree": 0, "too_close_to_tell": 1}}, "DD-r²SCAN against HSE06": {"on_each_member's_sign": {"agree": 3, "disagree": 0}, "on_each_pair's_order": {"agree": 3, "disagree": 0}, "mean_difference": -0.5, "mean_absolute_difference_as_percent_of_the_mean_size": 7.9, "mean_absolute_difference_in_changes_between_members_as_percent_of_their_mean_size": 35.9}, "r²SCAN against HSE06": {"on_each_member's_sign": {"agree": 3, "disagree": 0}, "on_each_pair's_order": {"agree": 2, "disagree": 0, "too_close_to_tell": 1}, "mean_difference": -1.17, "mean_absolute_difference_as_percent_of_the_mean_size": 16.2, "mean_absolute_difference_in_changes_between_members_as_percent_of_their_mean_size": 66.7}}}]}